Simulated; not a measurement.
{"material": "amorphous Si₇₈Mg₁₅Y₇ oxide", "family": "silicate, aluminate and oxynitride glasses", "design": {"Al": 0, "Mg": 15, "Sr": 0, "La": 0, "Y": 7, "Sc": 0, "Ta": 0, "Ti": 0, "nitrogen": 0}, "nominal_atomic_percent": {"Si": 27.71, "Mg": 5.33, "Y": 2.49, "O": 64.48}, "method": "One small cell of this glass, which a learned potential quenched from the melt. r²SCAN in the DFT code relaxed the atoms without spin, in a cell whose volume the potential had set, and HSE06 was run on the result. A gap lies between a cell's highest filled and lowest empty levels at Γ, so tail and defect states count. The formation energy is from the elements' crystals and O₂ and N₂ molecules, with no correction. The quench is many orders of magnitude faster than any real melt's, and the glass has no hydrogen or pores, so a deposited film may be denser or lighter. This composition may crystallise or unmix when it is really melted.", "check_against_measurements": "None of these values has been checked against measurements.", "atoms_in_the_cell": {"Mg": 4, "O": 51, "Si": 22, "Y": 2}, "shows_crystalline_order": false, "formation_energy_ev_per_atom": -2.99, "r2scan_gap_ev": 4.877, "hse06_gap_ev": 5.97, "relaxation": {"converged": true, "steps": 6, "energy_change_ev": -0.088, "largest_force_left_ev_per_angstrom": 0.029}, "structure_from_the_learned_potential": {"cubic_cell_side_angstrom": 10.461, "positions_angstrom": {"Mg": [[7.098, 7.334, 1.076], [3.297, 1.786, 0.154], [8.681, 9.669, 1.63], [1.578, 8.932, 2.368]], "O": [[9.782, 5.993, 3.692], [8.767, 3.083, 6.648], [3.854, 4.881, 8.203], [1.157, 9.772, 6.772], [7.937, 7.422, 8.013], [3.316, 8.515, 9.319], [10.455, 1.453, 7.815], [1.533, 10.125, 4.154], [0.987, 2.059, 5.145], [6.941, 10.098, 5.058], [5.312, 2.765, 7.862], [10.31, 7.444, 9.009], [0.262, 1.444, 2.658], [5.411, 7.302, 8.499], [4.933, 4.543, 5.853], [2.959, 3.637, 10.436], [9.147, 3.65, 2.371], [5.53, 8.0, 4.543], [5.412, 8.285, 0.499], [1.769, 5.843, 9.427], [8.347, 1.113, 1.693], [6.569, 2.242, 5.503], [3.004, 8.314, 5.456], [8.761, 1.922, 4.254], [4.541, 3.62, 3.471], [6.974, 8.973, 2.577], [1.418, 8.036, 0.527], [2.72, 10.186, 0.956], [3.476, 8.49, 2.921], [4.995, 0.907, 3.924], [2.704, 1.808, 3.139], [7.841, 4.367, 4.534], [1.107, 10.121, 9.347], [9.29, 9.646, 8.136], [2.987, 2.22, 6.786], [8.261, 7.888, 4.602], [4.722, 1.638, 1.545], [3.805, 6.124, 4.052], [10.229, 5.895, 0.71], [0.795, 3.773, 7.116], [4.057, 6.135, 0.007], [10.028, 8.588, 2.688], [7.154, 5.989, 10.048], [2.465, 4.182, 5.095], [9.452, 3.52, 9.14], [7.647, 5.744, 2.17], [6.552, 5.075, 7.702], [0.459, 7.913, 5.021], [3.774, 0.895, 9.003], [8.363, 8.587, 0.008], [4.929, 0.518, 6.578]], "Si": [[1.83, 3.088, 6.099], [0.268, 10.363, 7.994], [5.147, 4.308, 7.424], [9.733, 7.606, 3.951], [1.547, 9.024, 5.424], [0.688, 6.733, 10.195], [3.937, 4.636, 4.614], [4.285, 2.111, 3.012], [5.879, 0.812, 5.327], [2.195, 9.292, 10.165], [1.359, 1.277, 3.811], [7.997, 2.925, 5.271], [3.138, 5.006, 9.678], [9.953, 2.981, 7.736], [8.572, 5.006, 3.241], [3.952, 7.709, 4.259], [6.943, 8.718, 4.207], [4.529, 7.552, 9.824], [9.182, 1.997, 2.702], [6.779, 6.433, 8.54], [4.215, 1.557, 7.644], [8.927, 8.298, 8.967]], "Y": [[8.666, 4.573, 0.28], [4.864, 9.85, 1.872]]}}, "structure_relaxed_by_dft": {"cubic_cell_side_angstrom": 10.461, "positions_angstrom": {"Mg": [[7.081, 7.319, 1.068], [3.319, 1.804, 0.134], [8.68, 9.666, 1.608], [1.584, 8.904, 2.343]], "O": [[9.789, 5.995, 3.684], [8.776, 3.044, 6.659], [3.835, 4.902, 8.198], [1.148, 9.786, 6.77], [7.94, 7.446, 7.993], [3.3, 8.51, 9.293], [0.042, 1.475, 7.855], [1.535, 10.095, 4.148], [0.995, 2.019, 5.188], [6.944, 10.092, 5.056], [5.311, 2.784, 7.88], [10.319, 7.482, 8.984], [0.281, 1.434, 2.674], [5.414, 7.324, 8.479], [4.924, 4.552, 5.855], [2.99, 3.639, 10.435], [9.145, 3.651, 2.367], [5.528, 7.988, 4.554], [5.391, 8.292, 0.482], [1.723, 5.788, 9.448], [8.392, 1.116, 1.676], [6.581, 2.245, 5.498], [3.005, 8.311, 5.474], [8.773, 1.91, 4.247], [4.548, 3.621, 3.473], [6.961, 8.973, 2.583], [1.403, 8.018, 0.516], [2.716, 10.151, 0.951], [3.484, 8.483, 2.937], [5.019, 0.908, 3.916], [2.72, 1.792, 3.192], [7.876, 4.359, 4.543], [1.104, 10.12, 9.357], [9.276, 9.677, 8.144], [2.994, 2.235, 6.83], [8.264, 7.888, 4.596], [4.698, 1.624, 1.548], [3.78, 6.122, 4.058], [10.138, 5.943, 0.681], [0.8, 3.79, 7.107], [4.037, 6.153, 10.447], [10.031, 8.582, 2.689], [7.154, 6.016, 10.033], [2.458, 4.147, 5.075], [9.477, 3.573, 9.125], [7.63, 5.741, 2.184], [6.539, 5.096, 7.702], [0.46, 7.897, 5.028], [3.812, 0.893, 9.013], [8.358, 8.591, 10.458], [4.932, 0.527, 6.581]], "Si": [[1.837, 3.075, 6.111], [0.26, 10.376, 8.0], [5.134, 4.327, 7.436], [9.736, 7.599, 3.953], [1.544, 9.015, 5.437], [0.65, 6.723, 10.173], [3.928, 4.623, 4.616], [4.289, 2.106, 3.02], [5.885, 0.814, 5.327], [2.186, 9.262, 10.156], [1.369, 1.251, 3.845], [8.024, 2.917, 5.272], [3.127, 5.007, 9.68], [9.974, 3.003, 7.743], [8.574, 5.012, 3.24], [3.951, 7.707, 4.28], [6.941, 8.711, 4.21], [4.516, 7.556, 9.793], [9.204, 2.002, 2.695], [6.782, 6.459, 8.524], [4.238, 1.563, 7.659], [8.924, 8.312, 8.959]], "Y": [[8.622, 4.561, 0.274], [4.866, 9.842, 1.86]]}}, "run_times": ["a learned potential's quench at 7 K/ps in LAMMPS, 4 melts to a run, 4 runs (400 to 402 atoms): 3,198 to 3,326 s each on 4 vCPUs (AMD EPYC).", "a learned potential's quench of 6 small cells in LAMMPS (79 atoms): 176 s on 4 vCPUs (AMD EPYC).", "r²SCAN relaxation, 6 runs (79 to 81 atoms): 30 to 92 s each on 16 vCPUs (Intel Xeon).", "r²SCAN single point, 6 runs (79 to 81 atoms): 7 to 15 s each on 16 vCPUs (AMD EPYC, Intel Xeon).", "HSE06 single point, 6 runs (79 to 81 atoms): 22 to 43 s each on 16 vCPUs (Intel Xeon)."]}